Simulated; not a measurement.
{"property": "local vibrational modes of a defect", "host": "crystalline InGaZnO₄, with Ga and Zn ordered in rows", "formula": "InGaZnO4", "defect": "N on a site of O", "symbol": "N_O", "charge": "0", "space_group_of_the_host": "P2/m", "series": ["Local modes of an atom on a site of O in crystalline InGaZnO₄, with Ga and Zn ordered in rows", "Local modes of N_O in crystalline InGaZnO₄, with Ga and Zn ordered in rows, by charge", "Local modes of N_O(0) across hosts"], "method": "Every value is calculated by DFT, and not measured, in the plane-wave PAW program VASP 6.6.1, and is in the meta-GGA r²SCAN unless it's under another method's name. The cell has 84 sites, on the lattice of r²SCAN in our DFT code, with one mean-value k-point, a cutoff of 500 eV and the PAW files Ga_d_GW, In_d, N_GW_new, O_GW_new and Zn_GW. Each run began with a rough one in PBEsol. The form and spin that it starts from were the lowest at this charge in HSE06, in a search of many sites, shapes and spins in our DFT code, on an earlier build, in which this charge is stable for some Fermi levels. That leaves out states whose carrier spreads into the host's bands. Such a search misses a lower form in about 4% of cases. r²SCAN relaxed that start, and moved the light atom (N#1) by ±0.02 Å along three axes. The other force constants began as the perfect supercell's in r²SCAN, with guessed springs for new bonds. Those that a local mode needs were then calculated, by further moves along it, until at least 95% of it lay along calculated moves. That analysis is by our own code. To compare methods, the screened hybrid HSE06 and the GGAs PBEsol and RPBE were each set to relax the defect in that cell, and to move one light atom there along its stiffest axis. All keep that one lattice. Each method's own would change its values. There is no dispersion term, spin–orbit coupling, temperature or zero-point expansion of the lattice.", "lab_check": "For modes of heavier atoms, r²SCAN passed a check against 45 measured lines in semiconductors, with none in an oxide. It found no mode for one. Its harmonic values of the rest were 2.0% off on average and 9% at worst, and its changes between defects in one host were 8% off, with the right sign in 269 of the 270 that were over 3%. HSE06 was about 2% off, and PBEsol and RPBE 3 to 4% too low. Over both H and heavier atoms, 45 isotope shifts were 4.6% off. Most of the measured lines were read in abstracts, reviews and tables, and no mode in a gap of the host's bands was among them.", "known_error": "In 95 defects in oxides, nitrides and other crystals with wide gaps, a cell of about twice this size changed local modes by 0.5% on average and 2.6% at most, but for one that relaxed otherwise. A 2×2×2 k-mesh changed those of about 120 defects by 0.2% on average and 3% at most. Harder PAW files at 950 eV changed 115 defects' modes by 0.5% on average and 7% at most. Moving every atom changed three defects' by at most 0.2%. A mode near a band's edge can count as local in one cell and not in another, and one can be missed if it's weakly localised, above all in a gap, or if it lies mostly on a displaced neighbour. Under 1,000 cm⁻¹ HSE06's values, which come from its forces, are now and then rough. ", "definitions": "A local mode here lies outside the perfect crystal's phonon bands (over 1% above their top, or in a gap and 2.5% clear of them), and has at least 30% of its kinetic energy on the light atoms and their neighbours. The defect's other atoms may have modes of their own, which are given apart, and only where they were calculated and lie over 2% above the bands. The point group is that of the atoms within about 3 Å of the defect, to 0.05 Å. Modes that it makes degenerate are given as one, at their mean, since the cell's shape and its k-points can split them, and can lower the point group too. Wavenumbers are harmonic unless they're called anharmonic, and are for each element's commonest isotope. Whether a mode shows in infrared absorption or Raman scattering isn't calculated. A light atom's force constants and own wavenumbers are with every other atom held, along its three principal axes, and aren't lines of a spectrum. Its quartiles are those of the wavenumbers among which its kinetic energy along that axis is shared once all atoms move. Inside the host's bands these are rough, since they rest mostly on the perfect crystal's force constants, and are no sharp lines. A small v is a vacancy.", "notes": ["PBEsol has no values, as by our test it relaxed to another structure, or put the unpaired electrons elsewhere.", "RPBE has no values, as by our test it relaxed to another structure, or put the unpaired electrons elsewhere."], "structure_in_r²SCAN": {"shape": "One N lies on a 4-fold site of O, with 2 Ga at 1.92 Å and 2 Zn at 1.96 to 2.41 Å.", "point_group": "Cs", "atoms_Å": {"N#1": "0.000 0.000 0.000", "Ga#2": "0.018 -1.907 -0.181", "Ga#3": "-1.645 0.968 -0.179", "Zn#4": "1.685 0.971 -0.224"}, "largest_force_left_eV/Å": 0.007}, "electrons_in_r²SCAN": {"net_spin_μB": 1, "moments_in_the_atoms'_spheres_μB": {"N#1": 0.59}, "least_gap_within_one_spin_at_the_k_point_eV": 1.73, "energies_of_other_net_spins_above_it_unrelaxed_eV": {"3 μB": 2.91}}, "top_of_the_host's_phonon_bands_in_r²SCAN": "697 cm⁻¹, from the force constants of a perfect cell of 168 sites. Those lack the long-range field of the longest longitudinal optical waves, which may lie higher, or in a gap. Without that field a gap among the optical bands can also close, and a mode in it then isn't listed.", "local_modes": "In r²SCAN none was found about N#1, whose motion is shared among the host's own modes, or only weakly localised.", "light_atoms_in_r²SCAN": [{"atom": "N#1", "neighbours_Å": {"Ga#2": 1.916, "Ga#3": 1.917, "Zn#4": 1.958}, "principal_axes": [{"axis": "-0.50 0.86 0.00", "force_constant_eV/Å²": 21.4, "own_wavenumber_cm⁻¹": 644, "quartiles_cm⁻¹": [640, 700, 700]}, {"axis": "0.86 0.50 0.00", "force_constant_eV/Å²": 17.6, "own_wavenumber_cm⁻¹": 585, "quartiles_cm⁻¹": [590, 620, 630]}, {"axis": "0.00 0.00 1.00", "force_constant_eV/Å²": 6.98, "own_wavenumber_cm⁻¹": 368, "quartiles_cm⁻¹": [280, 340, 430]}]}], "own_wavenumber_of_N#1_along_its_stiffest_axis": {"by_method_cm⁻¹": {"r²SCAN": 644, "HSE06": 641}, "methods'_range_as_%_of_their_mean": 0.6}, "bonds_by_method_Å": {"mean from N#1 to Ga#2 and Ga#3": {"r²SCAN": 1.916, "HSE06": 1.916}}, "host_crystal": {"primitive_cell_Å": ["6.6346 0.0248 0.0275", "-1.6479 2.8543 0.0000", "1.6985 0.9806 8.6074"], "supercell_matrices": {"84 sites": [[1, 2, -1], [0, -2, -1], [-1, 2, 0]]}}, "run_times": ["r²SCAN relaxation, force constants and local modes, in VASP, in the small cell (84 atoms): 3,860 s on 16 vCPUs (Intel Xeon).", "HSE06 relaxation and displacements, in VASP, in the small cell (84 atoms): 6,502 s on 32 vCPUs (AMD EPYC).", "PBEsol relaxation and displacements, in VASP, in the small cell (84 atoms): 834 s on 16 vCPUs (Intel Xeon).", "RPBE relaxation and displacements, in VASP, in the small cell (84 atoms): 792 s on 16 vCPUs (AMD EPYC).", "r²SCAN single point at another spin, in VASP, in the small cell (84 atoms): 452 s on 16 vCPUs (Intel Xeon)."]}